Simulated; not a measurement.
{"formula": "Ru3PtAl4", "space_group": "R-3m", "property": "plasma frequency and Fermi velocity", "method": {"name": "r²SCAN", "program": "The DFT code and BoltzTraP2 26.3.1", "known_error": "In our tests on 28 metals, its plasma frequencies missed the measured ones by 13% in the median and were mostly too high, most of all in the magnets Fe and FeSn, at 1.7 and 2.6 times the measured."}, "notes": ["BoltzTraP2 interpolated the bands from 512 irreducible k-points. The sums over the Fermi surface are at 300 K, without spin–orbit coupling. The plasma frequency is Drude's, unscreened. All electrons are taken to have one mean free path λ, which isn't calculated. Correlations that make electrons heavier are left out."], "caution": "The crystal's structure or ground state is in some doubt; see the notes after the results.", "values": {"plasma_frequency_eV": 5.85, "rms_fermi_velocity_1e5_m_per_s": 8.21, "resistivity_times_mean_free_path_1e-16_ohm_m2": 12.2, "lowest_plasma_frequency_eV": 5.29, "highest_plasma_frequency_eV": 6.11, "resistivity_times_mean_free_path_along_best_axis_1e-16_ohm_m2": 11.4, "resistivity_times_mean_free_path_along_worst_axis_1e-16_ohm_m2": 14.4}, "structure": {"cell": {"a": 4.227, "c": 20.742}, "sites": [["Ru", "3a", 0, 0, 0], ["Ru", "6c", 0, 0, 0.2474], ["Pt", "3b", 0, 0, 0.5], ["Al", "6c", 0, 0, 0.1218], ["Al", "6c", 0, 0, 0.3719]], "relaxed_in": "r²SCAN", "starting_structure": "a guess, made by putting other elements into another crystal's structure, and relaxing or resizing it with learned potentials"}, "ground_state": {"method": "r²SCAN", "program": "dft", "energy_above_hull_meV_per_atom": 0, "magnetic_order": "none"}, "notes_on_the_results": {"notes": ["The plasma frequency is 6.11 eV in the ab plane and 5.29 along c, with a root mean square of 5.85. On their own k-mesh, these sums have 0.26 states per eV and atom at the Fermi level.", "The resistivity times λ is 11.4 × 10⁻¹⁶ Ω m² in the ab plane and 14.4 along c, with a harmonic mean of 12.2.", "The remaining notes are on the crystal's structure and ground state.", "Learned potentials relaxed some other structures of this formula and put them higher, and DFT didn't calculate them, so one may still be lower."]}, "run_times": {"this_property": ["r²SCAN single point with band energies (8 atoms, 500 k-points, bands at 98 k-points): 13 s on 4 vCPUs (AMD EPYC).", "r²SCAN single point with band energies, 4 runs (8 atoms, 500 k-points): from 6 s (bands at 213 k-points) to 9 s (bands at 320 k-points) on 16 vCPUs, summing to 31 s.", "BoltzTraP2, band interpolation and Boltzmann transport, 3 runs (8 atoms, 6 bands): from 12 s (98 irreducible k-points) to 16 s (512 irreducible k-points) on 4 vCPUs (AMD EPYC), summing to 43 s.", "Together these used 12 vCPU-minutes."]}}